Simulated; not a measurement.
{"formula": "FrKPo4", "space_group": "P4/mmm", "property": "plasma frequency and Fermi velocity", "method": {"name": "r²SCAN+rVV10", "program": "The DFT code and BoltzTraP2 26.3.1", "known_error": "In our tests on 28 metals, its plasma frequencies missed the measured ones by 13% in the median and were mostly too high, most of all in the magnets Fe and FeSn, at 1.7 and 2.6 times the measured."}, "notes": ["BoltzTraP2 interpolated the bands from 3360 irreducible k-points. The sums over the Fermi surface are at 300 K, without spin–orbit coupling. The plasma frequency is Drude's, unscreened. All electrons are taken to have one mean free path λ, which isn't calculated. Correlations that make electrons heavier are left out.", "The remaining notes are on the crystal's structure and ground state.", "Nearly all the compounds of Fr and Po from which the hull is built are copies of like elements' compounds, so a missing competing phase is likelier than usual."], "structure": {"cell": {"a": 4.687, "c": 12.232}, "sites": [["Fr", "1a", 0, 0, 0], ["K", "1d", 0.5, 0.5, 0.5], ["Po", "4i", 0, 0.5, 0.2681]], "relaxed_in": "r²SCAN+rVV10", "starting_structure": "a guess, made by putting other elements into another crystal's structure, with its cell estimated from like compounds, by learned potentials and a fit to DFT's volumes"}, "values": {"plasma_frequency_eV": 6.59, "rms_fermi_velocity_1e5_m_per_s": 15.2, "resistivity_times_mean_free_path_1e-16_ohm_m2": 18.7, "lowest_plasma_frequency_eV": 0.46, "highest_plasma_frequency_eV": 8.06, "resistivity_times_mean_free_path_along_best_axis_1e-16_ohm_m2": 12.6, "resistivity_times_mean_free_path_along_worst_axis_1e-16_ohm_m2": 639}, "ground_state": {"method": "r²SCAN+rVV10", "program": "dft", "energy_above_hull_meV_per_atom": 46, "magnetic_order": "none"}, "notes_on_the_results": {"notes": ["The plasma frequency is 8.06 eV in the ab plane and 0.46 along c, with a root mean square of 6.59. On their own k-mesh, these sums have 0.32 states per eV and atom at the Fermi level.", "The resistivity times λ is 12.6 × 10⁻¹⁶ Ω m² in the ab plane and 639 along c, with a harmonic mean of 18.7.", "The remaining notes are on the crystal's structure and ground state.", "Spin–orbit coupling takes the ground state's density of states at the Fermi level from 0.32 to 0.39 per eV per atom."]}, "run_times": {"this_property": ["r²SCAN+rVV10 single point with band energies (6 atoms, 196 k-points, bands at 40 k-points): 44 s on 4 vCPUs (Intel Xeon).", "r²SCAN+rVV10 single point with band energies, 11 runs (6 atoms, 196 k-points): from 15 s (bands at 90 k-points) to 2.5 min (bands at 1,680 k-points) on 16 vCPUs, summing to 9.2 min.", "BoltzTraP2, band interpolation and Boltzmann transport, 5 runs (6 atoms, 6 bands): from 7 s (40 irreducible k-points) to 14 s (1,276 irreducible k-points) on 4 vCPUs (AMD EPYC), summing to 43 s.", "BoltzTraP2, band interpolation and Boltzmann transport (6 atoms, 6 bands, 3,360 irreducible k-points): 54 s on 32 vCPUs (AMD EPYC).", "Together these used 3.0 vCPU-hours."]}}